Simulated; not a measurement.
{"material": "amorphous Sb₁₇Se₈₃", "family": "chalcogenide glasses", "design": {"Ge": 0, "As": 0, "Sb": 17, "Si": 0, "Ga": 0, "chalcogens": {"Se": 100}}, "nominal_atomic_percent": {"Sb": 17, "Se": 83.0}, "method": "One small cell of this glass. Two learned potentials were used, both NEPs fitted to r²SCAN-D3. The second is the first, fitted further with 1,739 structures of Sb with S, Se or Te. The second quenched this cell from the melt, at the density of its own larger glasses. The first's quench, which is also among the runs, only gave the glass's own record its density. r²SCAN-D3 in the DFT code relaxed the atoms without spin, with the volume held, and HSE06 was run on the result. A gap lies between a cell's highest filled and lowest empty levels at Γ. The gap without tail states leaves about four orbitals per hundred atoms out of each band. The formation energy is from the elements' crystals, with no correction. The quench is many orders of magnitude faster than any real melt's, and the glass has no hydrogen or pores, so a deposited film may be denser or lighter. This composition may crystallise or unmix when it is really melted. The potentials' structures are approximate, which can leave the gaps a little too narrow, and the second's haven't been compared with measurements. No glass with Sb and without Ge was compared with measurements.", "check_against_measurements": "None of these values has been checked against measurements.", "atoms_in_the_cell": {"Sb": 14, "Se": 68}, "shows_crystalline_order": false, "formation_energy_ev_per_atom": -0.003, "r2scan_gap_ev": null, "r2scan_gap_without_tail_states_ev": 1.421, "hse06_gap_ev": null, "hse06_gap_without_tail_states_ev": 1.924, "relaxation": {"converged": true, "largest_force_left_ev_per_angstrom": 0.04}, "structure_from_the_learned_potential": {"cubic_cell_side_angstrom": 13.779, "positions_angstrom": {"Sb": [[11.338, 4.519, 5.377], [12.944, 5.742, 1.428], [6.843, 1.475, 10.397], [11.665, 3.513, 11.116], [8.133, 4.897, 3.363], [3.844, 11.845, 3.277], [0.872, 3.952, 8.295], [2.26, 6.933, 4.292], [3.234, 1.054, 9.375], [7.002, 9.748, 3.671], [2.411, 9.283, 13.577], [3.411, 5.31, 11.029], [4.029, 9.267, 9.977], [4.969, 7.196, 1.325]], "Se": [[12.856, 6.497, 6.344], [2.385, 6.689, 1.709], [13.041, 0.057, 2.655], [2.662, 6.974, 8.57], [12.172, 13.201, 0.599], [2.477, 11.362, 11.842], [9.162, 4.321, 10.91], [12.037, 8.057, 12.897], [6.899, 1.076, 1.042], [12.166, 4.547, 8.796], [5.108, 13.647, 6.359], [3.282, 11.22, 8.188], [0.447, 2.092, 6.443], [10.16, 7.66, 11.52], [4.559, 1.119, 11.583], [5.24, 2.706, 3.94], [11.229, 9.097, 1.07], [13.457, 0.551, 12.764], [10.77, 2.529, 1.763], [0.461, 4.476, 13.268], [9.41, 2.511, 3.699], [4.769, 1.47, 1.972], [8.289, 8.207, 12.815], [0.194, 9.211, 9.882], [10.19, 11.429, 3.336], [9.375, 4.879, 7.14], [4.837, 10.187, 5.012], [3.11, 13.608, 5.155], [10.608, 4.575, 0.69], [6.595, 1.177, 5.102], [13.499, 7.605, 4.364], [11.245, 1.036, 10.347], [9.112, 8.078, 1.233], [8.938, 12.32, 11.332], [1.79, 4.325, 4.41], [4.644, 9.986, 0.867], [8.098, 12.213, 3.975], [4.322, 3.109, 8.112], [1.953, 10.008, 6.755], [6.087, 3.846, 9.497], [5.573, 11.242, 10.846], [4.614, 6.792, 7.328], [11.268, 10.853, 5.357], [1.225, 2.406, 10.367], [0.747, 10.649, 1.285], [9.44, 10.387, 6.765], [13.1, 0.272, 7.418], [3.811, 4.064, 13.399], [7.74, 10.606, 10.214], [4.761, 7.353, 11.844], [0.205, 11.131, 11.267], [6.597, 12.594, 0.471], [7.408, 4.857, 5.893], [5.967, 8.387, 8.423], [8.79, 11.944, 13.652], [9.757, 1.351, 8.592], [1.619, 10.456, 3.435], [8.147, 2.711, 12.295], [10.264, 6.299, 3.807], [1.516, 0.629, 2.29], [10.939, 0.687, 6.649], [13.583, 10.151, 7.777], [13.625, 3.833, 3.178], [1.782, 0.992, 13.748], [1.027, 6.198, 11.759], [5.773, 6.922, 3.752], [8.345, 8.661, 5.68], [5.875, 4.825, 0.253]]}}, "structure_relaxed_by_dft": {"cubic_cell_side_angstrom": 13.779, "positions_angstrom": {"Sb": [[11.315, 4.319, 5.67], [12.443, 5.021, 1.409], [7.236, 3.078, 9.373], [11.717, 2.859, 10.697], [8.217, 4.352, 3.431], [3.842, 11.505, 3.129], [0.987, 4.092, 8.147], [2.196, 6.283, 4.232], [3.531, 1.479, 8.944], [7.445, 9.804, 3.435], [2.489, 8.77, 13.678], [2.999, 5.726, 10.817], [3.947, 9.696, 9.775], [5.083, 6.951, 1.686]], "Se": [[12.948, 6.399, 6.203], [2.614, 6.222, 1.636], [0.101, 13.344, 2.711], [2.495, 7.649, 8.11], [12.842, 12.837, 0.721], [2.527, 11.055, 12.266], [10.026, 4.778, 11.392], [11.712, 9.107, 0.024], [6.636, 1.861, 0.887], [12.289, 4.503, 8.808], [4.527, 13.675, 6.325], [2.476, 11.759, 8.446], [0.738, 1.947, 6.648], [10.317, 8.705, 11.794], [5.612, 1.376, 10.46], [5.375, 2.865, 4.314], [10.189, 8.678, 1.697], [13.234, 1.15, 13.405], [10.634, 1.504, 2.29], [0.229, 4.2, 13.181], [9.368, 2.057, 4.242], [4.761, 2.568, 2.019], [8.272, 8.349, 12.776], [13.606, 9.111, 10.503], [10.95, 11.543, 3.448], [9.367, 5.394, 7.184], [5.545, 10.719, 4.895], [2.766, 13.267, 4.848], [10.512, 3.244, 0.742], [6.257, 0.825, 5.014], [13.554, 7.149, 4.049], [9.863, 1.174, 9.724], [9.019, 6.831, 0.707], [8.638, 12.556, 11.941], [1.694, 3.7, 4.019], [4.852, 9.424, 0.93], [8.767, 12.03, 4.004], [4.33, 3.528, 7.485], [1.14, 10.369, 7.265], [5.387, 4.977, 8.999], [5.336, 11.525, 11.034], [4.339, 7.907, 6.777], [11.67, 10.085, 5.344], [1.668, 2.806, 10.341], [0.885, 9.764, 1.823], [9.723, 10.005, 6.561], [13.39, 0.419, 8.087], [4.046, 4.264, 12.819], [7.6, 10.784, 10.831], [4.543, 7.748, 11.49], [0.18, 10.885, 12.029], [6.154, 13.261, 0.783], [7.502, 4.667, 5.967], [5.915, 9.023, 8.16], [8.24, 12.303, 0.476], [9.942, 1.432, 7.403], [2.163, 9.624, 3.784], [8.04, 3.614, 11.796], [10.364, 5.769, 3.698], [2.173, 0.609, 1.866], [11.547, 13.574, 6.838], [12.908, 10.132, 8.51], [13.28, 3.287, 3.25], [1.75, 0.653, 13.349], [0.62, 6.279, 12.096], [6.132, 6.549, 3.922], [8.445, 8.405, 5.427], [5.917, 5.462, 13.425]]}}, "notes_on_the_results": {"why_null": "Values of r2scan_gap_ev and hse06_gap_ev that aren't known to be sound are left out."}, "run_times": ["the first learned potential's quench at 0.5 K/ps in LAMMPS, 4 melts to a run, 4 runs (400 atoms): 4,212 to 4,271 s each on 4 vCPUs (AMD EPYC).", "the second learned potential's quench at 0.5 K/ps in LAMMPS, 16 melts to a run: 6,774 s on 16 vCPUs (AMD EPYC).", "the second learned potential's quench of small cells in LAMMPS, 6 cells to a run: 83 s on 8 vCPUs (Intel Xeon).", "r²SCAN-D3 relaxation of the atoms in the DFT code, 6 cells to a run: 576 s on 16 vCPUs (Intel Xeon).", "HSE06 single point, 6 cells to a run: 261 s on 16 vCPUs (Intel Xeon).", "r²SCAN-D3 single point, 6 cells to a run: 98 s on 16 vCPUs (Intel Xeon)."]}